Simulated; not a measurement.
{"formula": "Rb3Cm(PO4)2", "space_group": "P-3m1", "property": "Bader charges", "method": {"name": "r²SCAN, with Bader's analysis of the density", "program": "our DFT code", "known_error": "In our tests on over 100 crystals, our DFT code's and VASP's mean charges of an element differed by 0.01 e in the median, and by about 0.3 e at most, in perchlorates, where our DFT code's match a calculation with all the electrons."}, "notes": ["A Bader charge is not an oxidation state: in a salt it's usually smaller, and in an alloy it also counts how the atoms share the space.", "Our own script averages the atoms' charges, and gives any maximum of the density on a bond between two like atoms of a non-metal or metalloid to those atoms.", "The values leave out spin–orbit coupling.", "The remaining notes are on the crystal's structure and ground state.", "Nearly all the compounds of Cm from which the hull is built are copies of like elements' compounds, so a missing competing phase is likelier than usual.", "The gap in r²SCAN is typically 20 to 30% too narrow, by our tests.", "With spin–orbit coupling a gap in r²SCAN is usually too narrow, so it needn't be nearer the real one than the gap without.", "r²SCAN can choose the wrong magnetic order, or give one to a crystal that really has none."], "caution": "The crystal's structure or ground state is in some doubt; see the notes after the results.", "structure": {"cell": {"a": 5.801, "c": 8.104}, "sites": [["Rb", "1a", 0, 0, 0], ["Rb", "2d", "1/3", "2/3", 0.2555], ["Cm", "1b", 0, 0, 0.5], ["P", "2d", "1/3", "2/3", 0.7357], ["O", "2d", "1/3", "2/3", 0.9222], ["O", "6i", 0.1883, 0.8117, 0.6681]], "relaxed_in": "r²SCAN", "starting_structure": "a guess, made by putting other elements into another crystal's structure, with its cell estimated from like compounds, by learned potentials and a fit to DFT's volumes"}, "values": {"mean_charges_e": {"Rb": 0.88, "Cm": 2.24, "P": 3.86, "O": -1.57}, "mean_basin_volumes_Å3": {"Rb": 25.5, "Cm": 17.4, "P": 2.8, "O": 17.1}}, "ground_state": {"method": "r²SCAN", "program": "our DFT code", "energy_above_hull_meV_per_atom": 0, "magnetic_order": "antiferromagnetic", "kind_of_order_is_decided_in_this_method": false}, "notes_on_the_results": {"notes": ["The remaining notes are on the crystal's structure and ground state.", "The magnetic order is undecided, since the lowest states are too close to rank with confidence.", "The gap depends on the order: in r²SCAN and on the same k-points, another state, with a net moment of 7.0 μB per formula unit, has a gap that is 0.06 eV narrower."]}, "run_times": {"this_property": ["Our DFT code, r²SCAN single point with Bader charges (28 atoms, 120 k-points, spin-polarised): 73 s on 16 vCPUs (Intel Xeon)."]}}